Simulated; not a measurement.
{"material": "P4/nmm LaOF(100) on Ia-3 La₂O₃(110)", "family": "junctions of semiconductors and insulators", "design": {"substrate": "La2O3 Ia-3", "film": "LaOF", "fit": 1}, "method": "One abrupt interface between two stoichiometric slabs in vacuum, at 0 K, with the film strained to the substrate. Indices are on the axes of each space group's standard setting. Each crystal was relaxed beforehand in r²SCAN+rVV10 in VASP. The learned potential PET-MAD ranked its faces and endings, and with D3 chose the arrangement, and but for magnetic metals and some other magnets set the film's thinning and inner displacements and each slab's far face, which DFT holds as they are. r²SCAN+rVV10 in our DFT code (PAW, 480 eV, dipole correction) relaxed up to 6 Å on each side of the interface, and the same atoms of each slab alone, for up to three pairs of endings. The values are those of the pair with the highest work of separation less the cost of its two cuts, which is the potential's less what the bare slabs gain in DFT. Band edges are those of the unstrained bulk crystals in HSE06, plus any spin–orbit shift from r²SCAN in VASP, lined up by the atoms' potentials in each slab's middle, and followed to the interface along any field there.", "check_against_measurements": {"summary": "The valence offsets were compared with published measurements on 103 pairs, whatever face was measured, and the conduction offsets on 40, many of them derived from measured gaps. They were 0.91 and 0.93 eV off (root mean square). Half of the valence offsets were within 0.38 eV, but 19 missed by over 1 eV, and the worst by 3.9 eV. Sorted afterwards, those with a face that is said to be made neutral by a partly filled plane, or with a warning of a field, did no better than predicting no change, and those with a gap of over 6 eV were about 1.2 eV off. The work and the dipole are unchecked. About a fifth of the library was added after this comparison: most of its magnets, ordered alloys and semimetals, every crystal of over 24 atoms, and those with Pr, Nd or a noble gas.", "properties": {"valence offset": {"bar": "missed, with a mean error in a change of 0.92 eV, against a bar of 0.35 and 1.76 for predicting no change", "least_change_taken_as_resolved": "0.95 eV"}, "conduction offset": {"bar": "missed, with a mean error in a change of 0.70 eV, against a bar of 0.35 and 1.42 for predicting no change", "least_change_taken_as_resolved": "0.95 eV"}}}, "warnings": ["Only those faces of La₂O₃ that have small cells were tried, so it may have one of lower energy.", "Nothing tests how far the two crystals would react in time, or whether this interface could be grown. Other faces, endings or oxygen contents can give very different values."], "substrate": {"formula": "La2O3", "space_group": "Ia-3", "lattice_lengths_A": [11.335, 11.335, 11.335], "face": "(110)", "cells_in_the_ending": 1, "outer_planes_before_relaxing": "La₃O₄, LaO₂ at 0.4 Å, LaO₃ at 2.0 Å, La₃O₃ at 2.4 Å", "on_the_relaxed_bare_face": "each element's outermost atom lies at a depth of 0.0 Å for La and 0.0 Å for O", "hse06_gap_eV": 4.91, "r2scan_rvv10_gap_without_spin_orbit_coupling_eV": 3.78, "spin_orbit_coupling_included": true, "bare_ionisation_energy_eV": 5.04, "bare_electron_affinity_eV": 0.13}, "film": {"formula": "LaOF", "space_group": "P4/nmm", "lattice_lengths_A": [4.059, 4.059, 5.797], "face": "(100)", "cells_in_the_ending": 1, "outer_planes_before_relaxing": "LaOF, LaOF at 2.0 Å", "on_the_relaxed_bare_face": "each element's outermost atom lies at a depth of 0.0 Å for O, 0.1 Å for F and 0.1 Å for La", "note": "The lattice lengths are the unstrained crystal's, and the bare levels the strained film's.", "hse06_gap_eV": 6.39, "r2scan_rvv10_gap_without_spin_orbit_coupling_eV": 5.02, "spin_orbit_coupling_included": true, "bare_ionisation_energy_eV": 5.76, "bare_electron_affinity_eV": -0.63}, "fit": "4 cells of LaOF(100) on 1 of La₂O₃(110), with [02-1] along [1-1-1], in 90.8 Å² and 208 atoms; the film is strained by −1.3% and −2.2% in the plane and +1.7% along its normal", "values": {"valence_offset_eV": -0.28, "conduction_offset_eV": 1.2, "work_of_separation_J_per_m2": 2.02, "shortest_distance_across_A": 2.33, "interface_dipole_eV": 0.44, "alignment": "straddling (type I), with the lower conduction edge in La₂O₃ and the higher valence edge in La₂O₃"}, "standard_errors": {"interface_dipole_eV": 0.06, "shortest_distance_across_A": 0.03}, "definitions": {"valence_offset_eV": "The film's valence edge less the substrate's.", "conduction_offset_eV": "The film's conduction edge less the substrate's.", "work_of_separation_J_per_m2": "The energy to part the interface into two relaxed slabs, with the film still strained.", "shortest_distance_across_A": "The shortest distance between an atom of the substrate and one of the film.", "interface_dipole_eV": "How far joining raises the film's levels against the substrate's, from where a common vacuum level puts them.", "standard_errors": "Rough allowances for tied endings, a field in a slab, charge in r²SCAN's bands or a semimetal's gap on the k-mesh. They aren't statistical, and leave out the method's own error."}, "search": ["the learned potential PET-MAD, with D3's dispersion, relaxed 32 placings of 2 pairs of endings, and has a work of separation of 1.98 J/m² for this one", "La₂O₃ ends, before relaxing and in one cell of its face, in La₃O₄, LaO₂ at 0.4 Å, LaO₃ at 2.0 Å, La₃O₃ at 2.4 Å", "LaOF ends, before relaxing and in one cell of its face, in LaOF, LaOF at 2.0 Å"], "other_endings": ["in the same DFT with La₂O₃ ending in LaO₃, La₃O₃ at 0.4 Å, La₃O₄ at 2.2 Å, LaO₂ at 2.5 Å, which ranks 0.01 J/m² behind: valence offset −0.28 eV, conduction offset +1.20 eV, dipole +0.31 eV and work of separation 2.02 J/m², with a bare ionisation energy of 5.17 eV for La₂O₃ and O–La nearest across (its joined cell's furthest atom, of F, moved 0.22 Å)", "another pair of endings ties with the first, in this ranking or in the potential's alone, so its values could have come first"], "bonding": "shortest distance across 2.33 Å (O–La, the film's atom first); contacts within 1.17 times their covalent radii and 0.7 Å of both atoms' shortest: O–La 4.4 per nm² at 2.33–2.49 Å, La–O 6.6 per nm² at 2.37–2.59 Å, F–La 4.4 per nm² at 2.50–2.74 Å", "structure": {"cell_A": [[9.816, 0.0, 0.0], [-3.272, 9.255, 0.0], [0.0, 0.0, 50.4]], "symbols": "O La O O La La O O La O La O O O La La O O O La O La O O La La O O La O La O O O La La O O O La O La O O La La O O La O La O O O La La O O O La O La O O La La O O La O La O O O La La O O O La O La O O La La O O La O La O O O La La O O O La La O F La O F La O F La O F La O F La O F La O F La O F La O F La O F La O F La O F La O F La O F La O F La O F La O F La O F La O F La O F La O F La O F La O F La O F La O F La O F La O F La O F La O F La O F La O F La O F La O F La O F La O F La O F", "substrate_atoms": 100, "positions_from_the_learned_potential_A": [[0.89, 4.56, 6.87], [4.71, 0.27, 6.93], [4.1, 2.51, 6.94], [7.11, 6.4, 7.07], [1.66, 2.4, 7.16], [4.95, 6.99, 7.13], [2.65, 7.5, 7.15], [-0.66, 2.12, 7.41], [-1.37, 4.48, 7.32], [2.57, 0.05, 7.48], [1.82, 5.77, 8.65], [5.63, 8.33, 8.82], [5.63, 0.94, 8.9], [4.32, 5.66, 8.86], [4.75, 3.27, 9.04], [-1.8, 7.83, 8.94], [7.13, 3.61, 9.13], [2.26, 3.37, 9.18], [-0.55, 5.78, 9.13], [8.03, 1.32, 9.25], [-0.79, 9.17, 10.73], [4.72, 7.08, 10.83], [2.24, 6.9, 10.8], [-0.53, 2.46, 10.95], [-1.62, 4.64, 11.03], [4.9, 0.01, 11.03], [7.09, 6.81, 11.08], [4.31, 2.36, 11.24], [1.83, 2.19, 11.24], [7.34, 0.05, 11.33], [-1.45, 7.97, 12.78], [7.1, 3.46, 12.86], [4.31, 5.95, 12.87], [-0.55, 5.64, 12.94], [1.82, 6.05, 13.01], [8.37, 1.42, 13.01], [2.23, 3.67, 13.08], [0.9, 8.36, 13.16], [0.9, 0.9, 13.17], [4.72, 3.6, 13.24], [4.17, 9.25, 14.72], [7.99, 4.76, 14.79], [-2.49, 7.17, 14.81], [4.06, 2.02, 14.93], [4.91, 6.94, 15.02], [1.64, 2.31, 15.02], [-0.78, 2.61, 15.11], [2.49, 6.72, 15.23], [1.82, 9.12, 15.24], [5.65, 4.64, 15.32], [8.37, 1.02, 16.79], [2.38, 3.73, 16.86], [-0.9, 5.52, 16.88], [1.04, 0.95, 16.95], [-1.82, 7.83, 17.02], [4.72, 3.21, 17.02], [0.55, 8.24, 17.09], [5.5, 7.94, 17.16], [5.99, 1.17, 17.18], [1.45, 5.92, 17.25], [5.76, 4.56, 18.72], [1.45, 2.45, 18.8], [8.77, 2.27, 18.81], [2.72, 7.07, 18.93], [4.91, 0.0, 19.02], [-1.64, 4.63, 19.02], [3.82, 2.18, 19.11], [-2.23, 6.98, 19.23], [5.09, 6.81, 19.25], [0.78, 4.7, 19.32], [5.1, 3.34, 20.8], [0.54, 8.09, 20.86], [1.06, 1.28, 20.83], [6.0, 0.99, 20.96], [8.37, 1.39, 20.99], [1.81, 6.05, 21.05], [5.49, 8.29, 21.08], [7.45, 3.71, 21.13], [4.16, 5.52, 21.17], [-1.83, 8.21, 21.23], [0.91, 4.61, 22.73], [4.72, 0.13, 22.82], [4.1, 2.54, 22.79], [7.29, 6.64, 22.9], [1.69, 2.33, 22.95], [4.85, 6.92, 23.04], [2.44, 7.24, 23.14], [9.09, 1.99, 23.19], [-1.44, 4.5, 23.18], [2.37, 0.0, 23.33], [1.73, 5.57, 24.9], [5.65, 8.19, 24.98], [5.56, 0.86, 24.98], [4.17, 5.54, 24.83], [4.78, 3.28, 25.06], [-1.82, 7.84, 24.97], [7.17, 3.46, 24.88], [2.26, 3.2, 25.1], [-0.68, 5.81, 25.12], [7.93, 1.15, 25.07], [4.8, 6.78, 43.45], [5.77, 4.68, 43.53], [7.35, 6.92, 43.45], [-1.54, 8.23, 41.55], [4.11, 5.8, 41.5], [5.71, 8.07, 41.47], [4.78, 6.75, 39.39], [5.69, 4.57, 39.42], [7.35, 6.91, 39.42], [-1.55, 8.21, 37.35], [4.08, 5.76, 37.35], [5.7, 8.06, 37.35], [4.77, 6.76, 35.28], [5.69, 4.58, 35.28], [7.34, 6.91, 35.29], [-1.55, 8.21, 33.22], [4.08, 5.76, 33.22], [5.7, 8.06, 33.22], [4.77, 6.75, 31.14], [5.7, 4.59, 31.15], [7.35, 6.91, 31.14], [-1.57, 8.19, 29.09], [4.04, 5.79, 29.05], [5.7, 8.05, 29.1], [4.74, 6.7, 26.91], [5.65, 4.51, 27.04], [7.25, 6.83, 27.15], [8.07, 4.47, 43.45], [-0.78, 2.36, 43.53], [0.81, 4.6, 43.45], [1.74, 5.92, 41.55], [7.38, 3.49, 41.5], [-0.83, 5.76, 41.47], [8.05, 4.44, 39.39], [8.96, 2.25, 39.42], [0.8, 4.6, 39.42], [1.73, 5.9, 37.35], [7.35, 3.45, 37.35], [-0.84, 5.74, 37.35], [8.05, 4.44, 35.28], [8.96, 2.26, 35.28], [0.8, 4.6, 35.29], [1.73, 5.9, 33.22], [7.35, 3.45, 33.22], [-0.84, 5.74, 33.22], [8.06, 4.43, 31.15], [8.97, 2.25, 31.16], [0.81, 4.59, 31.13], [1.71, 5.9, 29.07], [7.39, 3.42, 29.07], [-0.86, 5.75, 29.09], [8.03, 4.43, 26.95], [8.99, 2.15, 26.88], [0.79, 4.52, 27.19], [1.53, 9.1, 43.45], [2.49, 6.99, 43.53], [4.08, 9.23, 43.45], [8.28, 1.29, 41.55], [0.84, 8.12, 41.5], [5.71, 1.13, 41.47], [1.5, 9.06, 39.39], [2.42, 6.88, 39.42], [4.07, 9.22, 39.42], [8.27, 1.27, 37.35], [0.81, 8.08, 37.35], [5.7, 1.12, 37.35], [1.5, 9.07, 35.28], [2.42, 6.89, 35.28], [4.07, 9.23, 35.29], [8.27, 1.27, 33.22], [0.81, 8.08, 33.22], [5.7, 1.12, 33.22], [1.5, 9.06, 31.16], [2.41, 6.89, 31.15], [4.07, 9.23, 31.15], [8.27, 1.26, 29.11], [0.79, 8.08, 29.08], [5.69, 1.1, 29.09], [1.5, 9.07, 27.06], [2.32, 6.88, 26.84], [4.0, 9.16, 27.21], [1.53, 2.16, 43.45], [2.49, 0.05, 43.53], [4.08, 2.29, 43.45], [5.01, 3.6, 41.55], [0.84, 1.17, 41.5], [2.44, 3.44, 41.47], [1.5, 2.12, 39.39], [-0.85, 9.2, 39.42], [4.07, 2.28, 39.42], [5.0, 3.58, 37.35], [0.81, 1.14, 37.35], [2.43, 3.43, 37.35], [1.5, 2.13, 35.28], [-0.85, 9.2, 35.28], [4.07, 2.28, 35.29], [5.0, 3.58, 33.22], [0.81, 1.14, 33.22], [2.43, 3.43, 33.22], [1.51, 2.11, 31.18], [-0.86, 9.19, 31.15], [4.08, 2.28, 31.17], [5.02, 3.61, 29.11], [0.81, 1.12, 29.11], [2.44, 3.41, 29.11], [1.54, 2.15, 27.1], [-0.9, 9.15, 26.83], [4.05, 2.22, 27.2]], "relaxed_positions_A": [[0.89, 4.56, 6.87], [4.71, 0.27, 6.93], [4.1, 2.51, 6.94], [7.11, 6.4, 7.07], [1.66, 2.4, 7.16], [4.95, 6.99, 7.13], [2.65, 7.5, 7.15], [-0.66, 2.12, 7.41], [-1.37, 4.48, 7.32], [2.57, 0.05, 7.48], [1.82, 5.77, 8.65], [5.63, 8.33, 8.82], [5.63, 0.94, 8.9], [4.32, 5.66, 8.86], [4.75, 3.27, 9.04], [-1.8, 7.83, 8.94], [7.13, 3.61, 9.13], [2.26, 3.37, 9.18], [-0.55, 5.78, 9.13], [8.03, 1.32, 9.25], [-0.79, 9.17, 10.73], [4.72, 7.08, 10.83], [2.24, 6.9, 10.8], [-0.53, 2.46, 10.95], [-1.62, 4.64, 11.03], [4.9, 0.01, 11.03], [7.09, 6.81, 11.08], [4.31, 2.36, 11.24], [1.83, 2.19, 11.24], [7.34, 0.05, 11.33], [-1.45, 7.97, 12.78], [7.1, 3.46, 12.86], [4.31, 5.95, 12.87], [-0.55, 5.64, 12.94], [1.82, 6.05, 13.01], [8.37, 1.42, 13.01], [2.23, 3.67, 13.08], [0.9, 8.36, 13.16], [0.9, 0.9, 13.17], [4.72, 3.6, 13.24], [4.17, 9.25, 14.72], [7.99, 4.76, 14.79], [-2.49, 7.17, 14.81], [4.06, 2.02, 14.93], [4.91, 6.94, 15.02], [1.64, 2.31, 15.02], [-0.78, 2.61, 15.11], [2.49, 6.72, 15.23], [1.82, 9.12, 15.24], [5.65, 4.64, 15.32], [8.37, 1.02, 16.79], [2.38, 3.73, 16.86], [-0.9, 5.52, 16.88], [1.04, 0.95, 16.95], [-1.82, 7.83, 17.02], [4.72, 3.21, 17.02], [0.55, 8.24, 17.09], [5.5, 7.94, 17.16], [5.99, 1.17, 17.18], [1.45, 5.92, 17.25], [5.76, 4.56, 18.72], [1.45, 2.45, 18.8], [8.77, 2.27, 18.81], [2.72, 7.07, 18.93], [4.91, 0.0, 19.02], [-1.64, 4.63, 19.02], [3.82, 2.18, 19.11], [-2.23, 6.98, 19.23], [5.09, 6.81, 19.25], [0.78, 4.7, 19.32], [5.1, 3.33, 20.8], [0.54, 8.09, 20.88], [1.06, 1.29, 20.85], [6.0, 0.99, 20.97], [8.37, 1.4, 21.0], [1.82, 6.06, 21.05], [5.49, 8.29, 21.1], [7.45, 3.72, 21.15], [4.15, 5.52, 21.19], [-1.84, 8.21, 21.25], [0.9, 4.61, 22.76], [4.71, 0.13, 22.83], [4.11, 2.54, 22.83], [7.29, 6.64, 22.94], [1.69, 2.33, 22.98], [4.85, 6.91, 23.05], [2.43, 7.24, 23.16], [9.08, 1.99, 23.22], [-1.44, 4.48, 23.21], [2.37, -0.0, 23.35], [1.74, 5.57, 24.92], [5.65, 8.19, 25.01], [5.57, 0.86, 25.02], [4.17, 5.55, 24.87], [4.78, 3.28, 25.11], [-1.83, 7.84, 25.0], [7.18, 3.46, 24.93], [2.25, 3.21, 25.14], [-0.68, 5.81, 25.15], [7.94, 1.15, 25.11], [4.8, 6.79, 43.48], [5.77, 4.68, 43.56], [7.35, 6.92, 43.48], [-1.53, 8.24, 41.58], [4.11, 5.81, 41.53], [5.71, 8.08, 41.5], [4.78, 6.76, 39.42], [5.69, 4.58, 39.45], [7.35, 6.92, 39.45], [-1.54, 8.22, 37.38], [4.08, 5.77, 37.38], [5.7, 8.06, 37.38], [4.78, 6.76, 35.31], [5.69, 4.58, 35.31], [7.34, 6.92, 35.31], [-1.54, 8.22, 33.25], [4.08, 5.77, 33.25], [5.7, 8.06, 33.25], [4.77, 6.77, 31.16], [5.71, 4.6, 31.18], [7.35, 6.92, 31.18], [-1.57, 8.2, 29.11], [4.04, 5.8, 29.09], [5.71, 8.06, 29.14], [4.74, 6.71, 26.93], [5.65, 4.52, 27.08], [7.25, 6.83, 27.19], [8.07, 4.48, 43.48], [-0.78, 2.37, 43.56], [0.81, 4.61, 43.48], [1.74, 5.93, 41.58], [7.38, 3.5, 41.53], [-0.83, 5.76, 41.5], [8.05, 4.44, 39.42], [8.96, 2.26, 39.45], [0.8, 4.6, 39.45], [1.73, 5.91, 37.38], [7.35, 3.46, 37.38], [-0.84, 5.75, 37.38], [8.05, 4.45, 35.31], [8.97, 2.27, 35.31], [0.8, 4.61, 35.31], [1.73, 5.91, 33.25], [7.35, 3.46, 33.25], [-0.84, 5.75, 33.25], [8.07, 4.45, 31.18], [8.98, 2.26, 31.19], [0.81, 4.6, 31.17], [1.71, 5.91, 29.1], [7.4, 3.43, 29.11], [-0.86, 5.76, 29.13], [8.04, 4.44, 26.99], [9.0, 2.15, 26.93], [0.78, 4.52, 27.25], [1.53, 9.1, 43.48], [2.5, 7.0, 43.56], [4.08, 9.24, 43.48], [8.28, 1.3, 41.58], [0.84, 8.12, 41.53], [5.71, 1.14, 41.5], [1.51, 9.07, 39.42], [2.42, 6.89, 39.45], [4.08, 9.23, 39.45], [8.27, 1.28, 37.38], [0.81, 8.08, 37.38], [5.7, 1.12, 37.38], [1.5, 9.08, 35.31], [2.42, 6.9, 35.31], [4.07, 9.23, 35.31], [8.27, 1.28, 33.25], [0.81, 8.08, 33.25], [5.7, 1.12, 33.25], [1.5, 9.08, 31.19], [2.41, 6.9, 31.18], [4.07, 9.24, 31.18], [8.28, 1.26, 29.14], [0.79, 8.09, 29.11], [5.69, 1.12, 29.14], [1.52, 9.09, 27.1], [2.31, 6.89, 26.88], [4.0, 9.17, 27.26], [1.53, 2.16, 43.48], [2.5, 0.06, 43.56], [4.08, 2.3, 43.48], [5.01, 3.61, 41.58], [0.84, 1.18, 41.53], [2.44, 3.45, 41.5], [1.51, 2.13, 39.42], [-0.85, 9.2, 39.45], [4.08, 2.29, 39.45], [5.0, 3.59, 37.38], [0.81, 1.14, 37.38], [2.43, 3.44, 37.38], [1.5, 2.14, 35.31], [-0.85, 9.21, 35.31], [4.07, 2.29, 35.31], [5.0, 3.59, 33.25], [0.81, 1.14, 33.25], [2.43, 3.44, 33.25], [1.52, 2.13, 31.21], [-0.85, 9.2, 31.18], [4.08, 2.29, 31.21], [5.02, 3.62, 29.14], [0.82, 1.13, 29.15], [2.45, 3.42, 29.16], [1.56, 2.17, 27.16], [-0.89, 9.16, 26.86], [4.05, 2.22, 27.25]], "largest_force_eV_per_A": 0.013}, "notes_on_the_results": {"warnings": ["In the slab of LaOF, the elements' potentials have shifted from the bulk's by amounts that differ by 0.26 eV, and their mean places its edges."]}, "run_times": ["structure search with the learned potential PET-MAD and D3 (208 atoms): 249 s on 16 vCPUs (Intel Xeon).", "r²SCAN+rVV10 potentials and edges of a bulk crystal in our DFT code, 2 runs (6 to 40 atoms): 4 to 14 s each on 16 vCPUs (AMD EPYC).", "HSE06 band edges of a bulk crystal in our DFT code (40 atoms): 18 s on 60 vCPUs (AMD EPYC).", "HSE06 band edges of a bulk crystal in our DFT code (6 atoms): 8 s on 16 vCPUs (AMD EPYC).", "r²SCAN+rVV10 relaxation of a slab in our DFT code, 5 runs (100 to 208 atoms): 89 to 775 s each on 16 vCPUs (AMD EPYC).", "r²SCAN+rVV10 single point of a slab in our DFT code, 5 runs (100 to 208 atoms): 38 to 229 s each on 16 vCPUs (AMD EPYC)."]}